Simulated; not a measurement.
{"property": "energy of slip along a plane", "host": "NbAs", "host_structure": "NbAs-type", "slip": "slip by [1 -1 0] on (0 0 1)", "series": ["The slip by [1 -1 0] on (0 0 1) in NbAs-type crystals", "Slip in NbAs-type NbAs"], "definition": "It's the generalised stacking-fault energy: the excess over the perfect crystal, for each unit of area, as the crystal above a plane slips on that below. Its highest value is the unstable fault energy, and isn't a dislocation's Peierls barrier. On the straight path the atoms and the cell relax only along the normal. Its second half mirrors its first. On the free path they also relax sideways, at right angles to the vector. No atom relaxes along the vector, and the plane keeps its smallest cell, so a lower route may exist. This slip was chosen for its wide gap and short vector, and needn't be one that the crystal uses. Where the plane has unlike gaps between its layers of atoms, the curve is for one of them, which the structure shows.", "method": "r²SCAN, with plane waves and PAW, in a leaning periodic cell of 16 atoms with no vacuum, and one slip plane in its 24 Å. The learned potential PET-MAD mapped 187 shifts, up to 1.7 Å to either side of the straight path, in each of 2 gaps between atomic planes, and chose the gap. Its lowest route gave the free path's starts. The plane waves faded out smoothly about a cutoff of 390 eV, with Gaussian smearing of 0.2 eV, and energies are taken to zero width. It was relaxed on 10×10×1 k-points, and its energy is on 16×16×2. The DFT code's search for lower electronic states ran on each final structure, and included magnetic ones. PBEsol, RPBE and LDA repeated the highest points as single points on r²SCAN's structures, at 300, 300 and 300 eV. The structures were scaled by 0.992 for PBEsol, 1.008 for RPBE and 0.986 for LDA, which brings the pure host to that functional's own volume. There is no spin–orbit coupling, and no vibration or temperature. Neighbours are listed out to 3.20 Å, or to 1.22 times the nearest one's distance if that is more.", "known_errors": "The energy of slip hasn't been checked against measurements. Cells half as long again moved six curves' tops by 0.3% on average. A search on a wider grid, with about four times the points, found no lower unbroken path for any of 20 curves drawn at random.", "geometry_r2SCAN": {"vector_in_the_printed_cells_ang": [3.458, 3.458, 0.0], "its_length_ang": 4.891, "gap_between_the_atomic_planes_ang": 1.973}, "straight_path": {"highest_energy_mJ_per_m2": {"r2SCAN": 1512, "PBEsol": 1574, "RPBE": 1370, "LDA": 1619}, "agreement": "The methods agree on the sign. They span 249, or 16% of their mean size.", "its_share_of_the_vector": 0.25, "steepest_slope_r2SCAN_GPa": 19.61, "curve_r2SCAN": {"share_of_the_vector": [0.062, 0.125, 0.188, 0.25, 0.312, 0.375, 0.438, 0.5], "energy_mJ_per_m2": [224, 758, 1306, 1512, 1275, 759, 257, 46.8], "restoring_stress_GPa": [13.74, 19.15, 13.27, -0.9, -13.1, -17.96, -12.87, 0.0], "expansion_along_the_normal_ang": [0.04, 0.15, 0.28, 0.34, 0.29, 0.17, 0.07, 0.04], "shortest_distance_across_the_plane_ang": ["Nb–As 2.53", "Nb–As 2.52", "Nb–As 2.56", "Nb–As 2.59", "Nb–As 2.56", "Nb–As 2.53", "Nb–As 2.54", "Nb–As 2.63"]}, "at_the_highest_point_r2SCAN": {"on_the_coarser_mesh_mJ_per_m2": 1511, "nearest_inequivalent_atoms": [{"element": "Nb", "height_ang": -4.08, "neighbours_ang": "2 As at 2.627, 4 As at 2.633", "bader_charge_e": 1.13}, {"element": "As", "height_ang": -2.1, "neighbours_ang": "6 Nb at 2.626", "bader_charge_e": -1.17}, {"element": "Nb", "height_ang": -1.14, "neighbours_ang": "1 As at 2.588, 4 As at 2.626", "bader_charge_e": 1.11}, {"element": "As", "height_ang": 1.14, "neighbours_ang": "1 Nb at 2.588, 4 Nb at 2.639", "bader_charge_e": -1.1}, {"element": "Nb", "height_ang": 2.13, "neighbours_ang": "2 As at 2.621, 4 As at 2.639", "bader_charge_e": 1.15}, {"element": "As", "height_ang": 4.1, "neighbours_ang": "2 Nb at 2.621, 4 Nb at 2.634", "bader_charge_e": -1.12}], "cell_ang": [[3.458, 0.0, 0.0], [0.0, 3.458, 0.0], [0.865, 0.865, 23.867]], "atoms_ang": ["As 3.458 3.458 0.871", "Nb 1.729 1.729 1.839", "As 1.729 3.458 3.812", "Nb 3.458 1.729 4.781", "As 1.729 1.729 6.751", "Nb 3.458 3.458 7.728", "As 3.458 1.729 9.706", "Nb 1.729 3.458 10.662", "As 0.865 0.865 12.944", "Nb 2.594 2.594 13.936", "As 2.594 0.865 15.905", "Nb 0.865 2.594 16.883", "As 2.594 2.594 18.853", "Nb 0.865 0.865 19.822", "As 0.865 2.594 21.796", "Nb 2.594 0.865 22.764"]}}, "free_path": {"highest_energy_mJ_per_m2": {"r2SCAN": 1496, "PBEsol": 1525, "RPBE": 1346, "LDA": 1570}, "agreement": "The methods agree on the sign. They span 224, or 15% of their mean size.", "its_share_of_the_vector": 0.25, "curve_r2SCAN": {"share_of_the_vector": [0.062, 0.125, 0.188, 0.25, 0.312, 0.375, 0.438, 0.5, 0.562, 0.625, 0.688, 0.75, 0.812, 0.875, 0.938], "energy_mJ_per_m2": [166, 637, 1228, 1496, 1235, 684, 218, 46.9, 218, 684, 1235, 1496, 1228, 637, 166], "restoring_stress_GPa": [10.83, 18.74, 16.08, -0.56, -14.7, -18.03, -10.94, -0.03, 10.93, 18.03, 14.71, 0.56, -16.09, -18.75, -10.82], "expansion_along_the_normal_ang": [0.02, 0.08, 0.2, 0.31, 0.24, 0.13, 0.06, 0.04, 0.06, 0.13, 0.24, 0.3, 0.2, 0.08, 0.02], "move_to_the_side_ang": [0.16, 0.27, 0.31, 0.18, 0.23, 0.21, 0.13, 0.0, -0.13, -0.21, -0.23, -0.18, -0.31, -0.27, -0.16], "shortest_distance_across_the_plane_ang": ["Nb–As 2.58", "Nb–As 2.58", "Nb–As 2.60", "Nb–As 2.61", "Nb–As 2.60", "Nb–As 2.57", "Nb–As 2.58", "Nb–As 2.63", "Nb–As 2.58", "Nb–As 2.57", "Nb–As 2.60", "Nb–As 2.61", "Nb–As 2.60", "Nb–As 2.58", "Nb–As 2.58"]}, "at_the_highest_point_r2SCAN": {"on_the_coarser_mesh_mJ_per_m2": 1494, "nearest_inequivalent_atoms": [{"element": "Nb", "height_ang": -4.06, "neighbours_ang": "1 As at 2.618, 5 As at 2.633", "bader_charge_e": 1.13}, {"element": "As", "height_ang": -2.08, "neighbours_ang": "1 Nb at 2.618, 5 Nb at 2.632", "bader_charge_e": -1.16}, {"element": "Nb", "height_ang": -1.11, "neighbours_ang": "1 As at 2.614, 4 As at 2.632", "bader_charge_e": 1.1}, {"element": "As", "height_ang": 1.11, "neighbours_ang": "2 Nb at 2.614, 2 Nb at 2.641, 1 Nb at 2.670", "bader_charge_e": -1.09}, {"element": "Nb", "height_ang": 2.11, "neighbours_ang": "2 As at 2.612, 1 As at 2.636, 2 As at 2.641, 1 As at 2.670", "bader_charge_e": 1.14}, {"element": "As", "height_ang": 4.08, "neighbours_ang": "1 Nb at 2.611, 5 Nb at 2.635", "bader_charge_e": -1.12}], "cell_ang": [[3.458, 0.0, 0.0], [0.0, 3.458, 0.0], [0.735, 0.994, 23.83]], "atoms_ang": ["As 3.407 3.509 0.835", "Nb 1.678 1.780 1.803", "As 1.678 3.510 3.776", "Nb 3.407 1.780 4.746", "As 1.676 1.782 6.716", "Nb 3.406 3.511 7.693", "As 3.395 1.792 9.668", "Nb 1.667 3.520 10.643", "As 0.685 1.044 12.857", "Nb 2.392 2.795 13.855", "As 2.411 1.047 15.828", "Nb 0.684 2.775 16.808", "As 2.413 2.775 18.779", "Nb 0.683 1.046 19.749", "As 0.684 2.774 21.723", "Nb 2.413 1.046 22.691"]}}, "perfect_crystal_r2SCAN": {"space_group": "I4_1md (109)", "unstrained_cell_to_which_the_indices_refer": {"a_ang": 3.458, "b_ang": 3.458, "c_ang": 11.762, "alpha": 90.0, "beta": 90.0, "gamma": 90.0}, "bulk_modulus_at_fixed_shape_and_sites_GPa": 173, "atoms": [{"element": "As", "neighbours_ang": "2 Nb at 2.624, 4 Nb at 2.630", "bader_charge_e": -1.12}, {"element": "Nb", "neighbours_ang": "2 As at 2.624, 4 As at 2.630", "bader_charge_e": 1.12}]}, "run_times": ["r²SCAN relaxation of the perfect crystal, in the DFT code (4 atoms): 133 s on 8 vCPUs (AMD EPYC).", "a search of paths of slip on the learned potential PET-MAD (8 atoms): 35 s on 16 vCPUs (Intel Xeon).", "r²SCAN single points of the perfect crystal, in the DFT code (16 atoms): 89 s on 8 vCPUs (AMD EPYC).", "r²SCAN relaxations and single points along a slip, in the DFT code, 3 runs (16 atoms): 167 to 3,954 s each on 16 vCPUs (AMD EPYC, AMD EPYC 9755).", "PBEsol search for the perfect crystal's volume, in the DFT code (4 atoms): 77 s on 8 vCPUs (Intel Xeon).", "PBEsol single points on r²SCAN's structures, in the DFT code (16 atoms): 225 s on 16 vCPUs (Intel Xeon).", "RPBE search for the perfect crystal's volume, in the DFT code (4 atoms): 80 s on 8 vCPUs (Intel Xeon).", "RPBE single points on r²SCAN's structures, in the DFT code (16 atoms): 234 s on 16 vCPUs (Intel Xeon).", "LDA search for the perfect crystal's volume, in the DFT code (4 atoms): 76 s on 8 vCPUs (Intel Xeon).", "LDA single points on r²SCAN's structures, in the DFT code (16 atoms): 232 s on 16 vCPUs (Intel Xeon)."]}